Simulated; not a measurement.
{"material": "Im-3m Mo(110) on Pbca PdS₂(001)", "family": "metals on semiconductors and insulators", "design": {"substrate": "PdS2", "film": "Mo", "fit": 1}, "method": "One abrupt interface between two stoichiometric slabs in vacuum, at 0 K, with the film strained to the substrate. Indices are on the axes of each space group's standard setting. Each crystal was relaxed beforehand in r²SCAN+rVV10 in VASP. The learned potential PET-MAD ranked its faces and endings, and with D3 chose the arrangement, and but for magnetic metals and some other magnets set the film's thinning and inner displacements and each slab's far face, which DFT holds as they are. r²SCAN+rVV10 in our DFT code (PAW, 480 eV, dipole correction) relaxed up to 6 Å on each side of the interface, and the same atoms of each slab alone, for up to three pairs of endings. The values are those of the pair with the highest work of separation less the cost of its two cuts, which is the potential's less what the bare slabs gain in DFT. Band edges are those of the unstrained bulk crystals in HSE06, plus any spin–orbit shift from r²SCAN in VASP, lined up by the atoms' potentials in each slab's middle, and followed to the interface along any field there.", "check_against_measurements": {"summary": "The barriers were compared with published measurements on 249 pairs, whatever face was measured and with a pair's two barriers related by its measured gap, and were 0.45 eV off for electrons and 0.53 for holes (root mean square), with the largest misses on wide gaps. Their differences between two substrates under one metal beat predicting none, though for electrons only narrowly without the gaps of over 5 eV, but those between two metals on one substrate didn't: they were 0.44 eV off against 0.38, though 70% of those measured at 0.2 eV or more had the right sign. The works were compared with those of 62 pairs, mostly from liquid drops on ceramics or glass and then raised by 28% (the median by which the solid metals' calculated surface energies exceed their liquids' measured surface tensions), and were 0.76 J/m² too high on average, most of all on nitrides, SiC and diamond, and their differences were worse than predicting none (1.04 against 0.54 J/m²). The dipole is unchecked. Where two metals' barriers were calculated to differ by 0.65 eV or more, the measured difference was typically a third of that, so a ranking of metals is the calculation's, and may not hold in real contacts. The 25 electron barriers that were calculated at 0.6 eV or less, with 1.5 eV or more for holes, were 0.5 eV too low on average. About a fifth of the library was added after this comparison: most of its magnets, ordered alloys and semimetals, every crystal of over 24 atoms, and those with Pr, Nd or a noble gas. Eleven electron barriers with those metals, seven of them Cr's, were then 0.77 eV off, or 0.43 without Cr on BN, which was 2.2 eV too low. Three more were stopped unfinished.", "properties": {"electron barrier": {"bar": "missed, with an error in a change of substrate of 0.63 eV, against a bar of 0.40 and 1.31 for predicting no change", "least_change_taken_as_resolved": "0.65 eV"}, "hole barrier": {"bar": "missed, with an error in a change of substrate of 0.80 eV, against a bar of 0.40 and 1.71 for predicting no change", "least_change_taken_as_resolved": "0.8 eV"}}, "failed": {"a barrier's change between two metals on one substrate": "an error of 0.44 eV, against a bar of 0.40 and 0.38 for predicting no change", "work of separation": "an error in a change of 1.04 J/m², against a bar of 0.45 and 0.54 for predicting no change"}}, "warnings": ["Nothing tests how far the two crystals would react in time, or whether this interface could be grown. Other faces, endings or oxygen contents can give very different values."], "caution": "Some of these results are doubtful; see the notes after them.", "substrate": {"formula": "PdS2", "space_group": "Pbca", "lattice_lengths_A": [5.48, 5.559, 7.543], "face": "(001)", "cells_in_the_ending": 1, "outer_planes_before_relaxing": "S₂, Pd₂ at 0.6 Å, S₂ at 1.2 Å", "on_the_relaxed_bare_face": "each element's outermost atom lies at a depth of 0.0 Å for S and 0.7 Å for Pd", "hse06_gap_eV": 0.91, "r2scan_rvv10_gap_without_spin_orbit_coupling_eV": 0.12, "spin_orbit_coupling_included": true, "bare_ionisation_energy_eV": 5.36, "bare_electron_affinity_eV": 4.45}, "film": {"formula": "Mo", "space_group": "Im-3m", "lattice_lengths_A": [3.149, 3.149, 3.149], "face": "(110)", "cells_in_the_ending": 1, "outer_planes_before_relaxing": "Mo, Mo at 2.2 Å", "note": "The lattice lengths are the unstrained crystal's, and the bare levels the strained film's.", "bare_work_function_eV": 4.77}, "fit": "9 cells of Mo(110) on 2 of PdS₂(001), with [1-1-1] along [110], in 60.9 Å² and 126 atoms; the film is strained by +1.3% and −4.7% in the plane and +1.3% along its normal", "values": {"electron_barrier_eV": 0.44, "hole_barrier_eV": 0.47, "work_of_separation_J_per_m2": 2.45, "shortest_distance_across_A": 2.34, "interface_dipole_eV": -0.12}, "standard_errors": {"electron_barrier_eV": 0.2, "hole_barrier_eV": 0.2, "interface_dipole_eV": 0.2}, "definitions": {"electron_barrier_eV": "The substrate's conduction edge less the Fermi level.", "hole_barrier_eV": "The Fermi level less the substrate's valence edge.", "work_of_separation_J_per_m2": "The energy to part the interface into two relaxed slabs, with the film still strained.", "shortest_distance_across_A": "The shortest distance between an atom of the substrate and one of the film.", "interface_dipole_eV": "How far joining raises the film's levels against the substrate's, from where a common vacuum level puts them.", "standard_errors": "Rough allowances for tied endings, a field in a slab, charge in r²SCAN's bands or a semimetal's gap on the k-mesh. They aren't statistical, and leave out the method's own error."}, "search": ["the learned potential PET-MAD, with D3's dispersion, relaxed 32 placings, and has a work of separation of 2.47 J/m² for this one", "PdS₂ ends, before relaxing and in one cell of its face, in S₂, Pd₂ at 0.6 Å, S₂ at 1.2 Å"], "other_endings": [], "bonding": "shortest distance across 2.34 Å (Mo–S, the film's atom first); contacts within 1.17 times their covalent radii and 0.7 Å of both atoms' shortest: Mo–S 19.7 per nm² at 2.34–2.61 Å, Mo–Pd 9.8 per nm² at 2.70–3.14 Å", "structure": {"cell_A": [[5.48, 5.559, 0.0], [-5.48, 5.559, 0.0], [0.0, 0.0, 48.0]], "symbols": "S S Pd Pd S S S S Pd Pd S S S S Pd Pd S S S S Pd Pd S S S S Pd Pd S S S S Pd Pd S S S S Pd Pd S S S S Pd Pd S S S S Pd Pd S S S S Pd Pd S S S S Pd Pd S S S S Pd Pd S S Mo Mo Mo Mo Mo Mo Mo Mo Mo Mo Mo Mo Mo Mo Mo Mo Mo Mo Mo Mo Mo Mo Mo Mo Mo Mo Mo Mo Mo Mo Mo Mo Mo Mo Mo Mo Mo Mo Mo Mo Mo Mo Mo Mo Mo Mo Mo Mo Mo Mo Mo Mo Mo Mo", "substrate_atoms": 72, "positions_from_the_learned_potential_A": [[-0.57, 10.48, 7.36], [-2.17, 7.71, 7.36], [-2.73, 5.54, 8.0], [-0.01, 2.76, 8.0], [0.58, 0.6, 8.59], [2.16, 3.38, 8.59], [-2.16, 6.17, 11.1], [-0.58, 8.95, 11.1], [0.0, 0.0, 11.7], [-2.74, 8.34, 11.7], [2.17, 4.95, 12.32], [0.57, 2.17, 12.32], [-0.57, 10.51, 14.86], [-2.17, 7.73, 14.86], [-2.74, 5.56, 15.48], [0.0, 2.78, 15.48], [0.57, 0.61, 16.09], [2.17, 3.39, 16.09], [-2.17, 6.17, 18.63], [-0.57, 8.95, 18.63], [0.0, 0.0, 19.25], [-2.74, 8.34, 19.25], [2.17, 4.95, 19.86], [0.57, 2.17, 19.86], [-0.57, 10.51, 22.4], [-2.17, 7.73, 22.4], [-2.73, 5.56, 23.06], [-0.01, 2.77, 22.99], [0.57, 0.61, 23.63], [2.14, 3.38, 23.61], [-2.09, 6.02, 25.6], [-0.67, 8.77, 25.69], [-0.14, 10.8, 26.64], [-2.69, 8.02, 26.52], [2.5, 4.46, 27.7], [0.69, 1.8, 27.37], [-0.57, 4.93, 7.36], [3.31, 7.71, 7.36], [2.75, 5.54, 8.0], [-0.01, 8.32, 8.0], [0.58, 6.16, 8.59], [-3.32, 3.38, 8.59], [3.32, 6.17, 11.1], [-0.58, 3.39, 11.1], [0.0, 5.56, 11.7], [2.74, 8.34, 11.7], [-3.31, 4.95, 12.32], [0.57, 7.73, 12.32], [-0.57, 4.95, 14.86], [3.31, 7.73, 14.86], [2.74, 5.56, 15.48], [-0.0, 8.34, 15.48], [0.57, 6.17, 16.09], [-3.31, 3.39, 16.09], [3.31, 6.17, 18.63], [-0.57, 3.39, 18.63], [0.0, 5.56, 19.25], [2.74, 8.34, 19.25], [-3.31, 4.95, 19.86], [0.57, 7.73, 19.86], [-0.57, 4.95, 22.4], [3.31, 7.73, 22.4], [2.75, 5.56, 23.03], [-0.01, 8.34, 23.07], [0.58, 6.15, 23.64], [-3.31, 3.37, 23.65], [3.3, 5.93, 25.77], [-0.66, 3.23, 26.42], [-0.69, 5.34, 27.37], [2.72, 7.91, 26.7], [-3.71, 4.34, 27.54], [0.69, 7.15, 27.71], [-0.69, 5.38, 40.64], [-0.99, 6.92, 38.47], [-0.69, 5.38, 36.22], [-1.0, 6.92, 33.98], [-0.66, 5.37, 31.71], [-1.04, 6.99, 29.55], [1.75, 4.14, 40.64], [1.44, 5.68, 38.47], [1.75, 4.14, 36.22], [1.44, 5.69, 33.97], [1.77, 4.11, 31.71], [1.39, 5.63, 29.43], [-2.51, 3.52, 40.64], [-2.82, 5.07, 38.47], [-2.52, 3.53, 36.22], [-2.81, 5.07, 33.98], [-2.53, 3.51, 31.71], [-2.76, 5.1, 29.53], [-0.08, 2.29, 40.64], [-0.38, 3.83, 38.47], [-0.08, 2.29, 36.22], [-0.39, 3.83, 33.97], [-0.07, 2.27, 31.72], [-0.43, 3.76, 29.56], [-3.12, 6.61, 40.64], [2.05, 2.6, 38.47], [-3.12, 6.61, 36.22], [2.05, 2.6, 33.97], [-3.13, 6.61, 31.72], [2.05, 2.59, 29.41], [1.14, 7.23, 40.64], [0.84, 8.77, 38.47], [1.14, 7.23, 36.22], [0.84, 8.77, 33.97], [1.13, 7.22, 31.73], [0.83, 8.81, 29.5], [3.58, 6.0, 40.64], [3.27, 7.54, 38.47], [3.57, 6.0, 36.22], [3.27, 7.54, 33.98], [3.55, 6.0, 31.69], [3.27, 7.54, 29.52], [0.53, 10.32, 40.64], [0.23, 0.74, 38.47], [0.53, 10.32, 36.22], [0.22, 0.74, 33.97], [0.55, 10.32, 31.76], [0.21, 0.74, 29.51], [-1.3, 8.47, 40.64], [3.88, 4.45, 38.47], [-1.3, 8.47, 36.22], [3.87, 4.46, 33.97], [-1.3, 8.47, 31.73], [3.94, 4.47, 29.54]], "relaxed_positions_A": [[-0.57, 10.48, 7.36], [-2.17, 7.71, 7.36], [-2.73, 5.54, 8.0], [-0.01, 2.76, 8.0], [0.58, 0.6, 8.59], [2.16, 3.38, 8.59], [-2.16, 6.17, 11.1], [-0.58, 8.95, 11.1], [0.0, 0.0, 11.7], [-2.74, 8.34, 11.7], [2.17, 4.95, 12.32], [0.57, 2.17, 12.32], [-0.57, 10.51, 14.86], [-2.17, 7.73, 14.86], [-2.74, 5.56, 15.48], [0.0, 2.78, 15.48], [0.57, 0.61, 16.09], [2.17, 3.39, 16.09], [-2.17, 6.17, 18.63], [-0.57, 8.95, 18.63], [0.0, 0.0, 19.25], [-2.74, 8.34, 19.25], [2.17, 4.95, 19.86], [0.57, 2.17, 19.86], [-0.57, 10.51, 22.4], [-2.17, 7.73, 22.4], [-2.72, 5.55, 23.1], [0.01, 2.76, 22.95], [0.57, 0.61, 23.63], [2.13, 3.37, 23.6], [-2.02, 6.05, 25.62], [-0.72, 8.92, 25.64], [-0.3, 10.96, 26.69], [-2.62, 8.04, 26.57], [2.45, 4.46, 27.77], [0.74, 1.82, 27.39], [-0.57, 4.93, 7.36], [3.31, 7.71, 7.36], [2.75, 5.54, 8.0], [-0.01, 8.32, 8.0], [0.58, 6.16, 8.59], [-3.32, 3.38, 8.59], [3.32, 6.17, 11.1], [-0.58, 3.39, 11.1], [0.0, 5.56, 11.7], [2.74, 8.34, 11.7], [-3.31, 4.95, 12.32], [0.57, 7.73, 12.32], [-0.57, 4.95, 14.86], [3.31, 7.73, 14.86], [2.74, 5.56, 15.48], [0.0, 8.34, 15.48], [0.57, 6.17, 16.09], [-3.31, 3.39, 16.09], [3.31, 6.17, 18.63], [-0.57, 3.39, 18.63], [0.0, 5.56, 19.25], [2.74, 8.34, 19.25], [-3.31, 4.95, 19.86], [0.57, 7.73, 19.86], [-0.57, 4.95, 22.4], [3.31, 7.73, 22.4], [2.75, 5.56, 23.04], [-0.02, 8.34, 23.11], [0.57, 6.14, 23.67], [-3.29, 3.34, 23.72], [3.31, 6.21, 25.53], [-1.14, 3.12, 27.59], [-0.74, 5.41, 27.46], [2.51, 8.24, 26.22], [-3.9, 4.46, 27.59], [0.74, 7.2, 27.77], [-0.63, 5.44, 40.75], [-0.94, 6.98, 38.57], [-0.64, 5.44, 36.32], [-0.95, 6.99, 34.07], [-0.63, 5.46, 31.82], [-1.01, 7.05, 29.59], [1.8, 4.2, 40.75], [1.5, 5.74, 38.57], [1.8, 4.2, 36.32], [1.49, 5.75, 34.08], [1.82, 4.18, 31.82], [1.46, 5.75, 29.51], [-2.46, 3.58, 40.75], [-2.77, 5.13, 38.57], [-2.46, 3.59, 36.32], [-2.76, 5.14, 34.07], [-2.48, 3.57, 31.81], [-2.74, 5.14, 29.59], [-0.03, 2.35, 40.75], [-0.33, 3.89, 38.57], [-0.03, 2.35, 36.32], [-0.34, 3.89, 34.08], [-0.03, 2.33, 31.83], [-0.33, 3.9, 29.73], [-3.07, 6.67, 40.75], [2.11, 2.66, 38.57], [-3.07, 6.67, 36.32], [2.1, 2.67, 34.07], [-3.07, 6.67, 31.81], [2.1, 2.63, 29.47], [1.19, 7.29, 40.75], [0.89, 8.83, 38.57], [1.19, 7.29, 36.32], [0.89, 8.84, 34.07], [1.18, 7.29, 31.83], [0.87, 8.84, 29.6], [3.63, 6.05, 40.75], [3.32, 7.6, 38.57], [3.63, 6.06, 36.32], [3.32, 7.6, 34.08], [3.6, 6.04, 31.8], [3.33, 7.62, 29.59], [0.58, 10.38, 40.75], [0.28, 0.8, 38.57], [0.58, 10.38, 36.32], [0.27, 0.8, 34.07], [0.6, 10.39, 31.84], [0.25, 0.81, 29.62], [-1.24, 8.52, 40.75], [3.93, 4.51, 38.57], [-1.25, 8.53, 36.32], [3.93, 4.51, 34.08], [-1.25, 8.54, 31.8], [3.95, 4.55, 29.56]], "largest_force_eV_per_A": 0.049}, "notes_on_the_results": {"known_limit": "Against measurements of liquid metals on crystals with a gap, this method's works of separation did worse than predicting no change. They are those of ideal, clean faces, and can be many times the measured ones, above all on diamond, SiC and nitrides. ", "warnings": ["The Fermi level has reached r²SCAN's own valence band, whose carriers hold it back, so the barriers are less sure. The edges are read just behind the relaxed atoms.", "The joined cell has rearranged, moving an atom of S in PdS₂ by 1.5 Å, and another search could end elsewhere.", "The crystals have begun to react or mix, and the values include that. These atoms have lost at least half of their shortest bonds to their own crystal, and are bonded to the other: 1 S of PdS₂ (from Pd to Mo)."]}, "run_times": ["structure search with the learned potential PET-MAD and D3 (126 atoms): 312 s on 16 vCPUs (AMD EPYC).", "r²SCAN+rVV10 potentials and edges of a bulk crystal in our DFT code (12 atoms): 5 s on 16 vCPUs (AMD EPYC).", "HSE06 band edges of a bulk crystal in our DFT code (12 atoms): 8 s on 16 vCPUs (AMD EPYC).", "r²SCAN+rVV10 relaxation of a slab in our DFT code, 3 runs (54 to 126 atoms): 43 to 787 s each on 16 vCPUs (AMD EPYC).", "r²SCAN+rVV10 single point of a slab in our DFT code, 3 runs (54 to 126 atoms): 101 to 285 s each on 16 vCPUs (AMD EPYC, Intel Xeon)."]}